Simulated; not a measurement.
{"property": "how strain changes a point defect's energies", "host": "4H-SiC", "formula": "SiC", "defect": "an interstitial C paired with an interstitial C", "symbol": "C_i–C_i", "method": "Plane-wave PAW DFT, in a supercell of 400 sites with one k-point at Γ, Gaussian smearing of 0.01 eV and no symmetry, at 0 K and without vibrations, dispersion or spin–orbit coupling. Each charge starts from its own lowest site, structure and spin, which a search of many sites, rebonded shapes and random moves had found in r²SCAN and HSE06, without strain and with an older build. HSE06 relaxed the atoms to 0.005 eV/Å without strain, and to 0.01 at each strain of the series. DD-r²SCAN and r²SCAN each moved the atoms again, without strain. Each method has its own lattice and elastic constants, and its cutoff's middle is 390 eV in HSE06, 450 eV in DD-r²SCAN and 450 eV in r²SCAN. DD-r²SCAN is a dielectric-dependent global hybrid on r²SCAN, whose 15.1% of exact exchange is the inverse of r²SCAN's optical permittivity. G₀W₀ gives only the slope of the host's gap, on r²SCAN's orbitals and lattice and among 6×6×2 k-points. Each relaxed cell was searched for lower electronic states, with an open shell's net spin held. A strained one starts from the unstrained structure and magnetic order, so another form may come lower under strain. Dipoles come from the stress less the perfect supercell's, averaged over the defect's own symmetry. Charged formation energies have Kumagai and Oba's correction, with r²SCAN's static permittivity and its slope in the strain. Their dipoles take the band edge's own slope, in place of the program's estimated offset.", "known_error": "Against measurements, and as a share of their mean size, HSE06 missed the volumes of 12 dopants in Si, Ge, GaAs and diamond by 20% on average, the pressure shifts of 16 levels in Si, Ge, GaAs and InP by 19%, and the traceless dipoles of 6 defects in Si and diamond by 26%, with every clear sign right. Most of those levels' shifts are largely the band's own. No other host was checked, and so no oxide or nitride.", "definitions": "Strain and stress are positive in tension. The conventional cell's a lies along x and its b in the plane of x and y, and tensors are listed as xx, yy, zz, yz, xz and xy. The elastic dipole is minus the formation energy's slope in the strain, with the atoms' chemical potentials fixed. The relaxation volume is that energy's slope in the pressure, where 1 Å³ is 6.24 meV/GPa. It's the crystal's change of volume at a fixed number of sites. An atom's listed neighbours are only its nearest, and may leave out bonds that are over about a tenth longer. A charged defect's values depend on where its electrons go, and have the Fermi level tied to the valence band's top unless they name the conduction band. Where a strain splits either edge, dipoles and slopes take its mean, while the series takes the highest valence state and the lowest conduction one. Under biaxial strain the crystal is a film on the named plane with a free face, and under uniaxial stress a bar along the named direction with free sides, both by linear elasticity. Slopes are for the printed orientation under each equivalent plane or direction. The series takes at each sign the one that lowers the energy most, as if the defect could turn. Each charge is oriented and turned by itself, so the difference of two charges' printed slopes needn't be a level's. The values hold only for the printed form and its copies under the host's symmetry. Any form on an unlike site or along an unlike bond (basal instead of along c, or the reverse) wasn't strained, though it can lie close in energy and have slopes of the other sign.", "notes": [], "host_crystal": {"space_group": "P6_3mc", "a_b_c_Å": {"HSE06": [3.073, 3.073, 10.056], "DD-r²SCAN": [3.069, 3.069, 10.048], "r²SCAN": [3.078, 3.078, 10.077]}, "volume_per_atom_Å3": {"HSE06": 10.28, "DD-r²SCAN": 10.25, "r²SCAN": 10.33}, "bulk_modulus_GPa": {"HSE06": 233, "DD-r²SCAN": 235, "r²SCAN": 227}, "elastic_constants_in_HSE06_GPa": {"C11": 528, "C12": 115, "C13": 58, "C33": 577, "C44": 171, "C66": 207}, "band_gap_eV": {"HSE06": 3.15, "DD-r²SCAN": 3.51, "r²SCAN": 2.61}, "gap_under_pressure_meV_per_GPa": {"HSE06": 2.4, "DD-r²SCAN": 3.0, "r²SCAN": 2.2, "G₀W₀": 4.4}, "dipole_to_add_per_unit_charge_for_the_conduction_band_in_HSE06_eV": [-2.6, -2.6, 6.7, 0.0, 0.0, 0.0]}, "states": [{"charge": 2, "net_spin_μB": 0, "structure_in_HSE06": {"point_group_within_0.1_Å": "m", "in_words": "One C has 1 C at 1.40 Å and 3 Si at 1.84 to 1.89 Å, and lies 0.57 Å from a site of C, which in the perfect crystal has 4 neighbours at a mean 1.88 Å. One C lies between the sites, with 2 C at 1.28 to 1.40 Å and 2 Si at 1.92 to 1.95 Å. One C lies between the sites, with 2 C at 1.28 to 1.34 Å and 1 Si at 1.87 Å. The host's other largest moves are Si by 0.75 Å, C by 0.40 Å and Si by 0.39 Å.", "nearest_atoms_Å": ["C 0.61 0.35 -1.00", "C -0.86 -0.49 0.78", "C 0.25 0.14 0.21", "C 1.51 0.87 -1.85", "Si -0.46 -2.16 1.48", "Si -2.10 0.68 1.48", "Si -1.01 -0.58 -1.09", "Si 1.51 0.87 1.47"]}, "Bader_charges_and_volumes_in_HSE06": "C -1.75 e and 12.0 Å³; C -0.65 e and 8.6 Å³; C -0.74 e and 8.7 Å³; the perfect host's C -2.87 e and 16.3 Å³; the perfect host's Si +2.87 e and 4.3 Å³", "elastic_dipole_eV": {"HSE06": [47.3, 30.2, 6.6, -2.1, -3.7, 14.8], "DD-r²SCAN": [48.4, 30.7, 6.4, -2.1, -3.7, 15.3], "r²SCAN": [48.0, 30.4, 6.2, -2.1, -3.6, 15.2]}, "relaxation_volume_Å3": {"HSE06": 19.2, "DD-r²SCAN": 19.3, "r²SCAN": 19.8}, "relaxation_volume_with_the_Fermi_level_at_the_conduction_band_Å3": {"HSE06": 20.0, "DD-r²SCAN": 20.3, "r²SCAN": 20.5}, "slopes_of_the_formation_energy": {"meV_per_%_of_biaxial_strain": {"(0 0 1)": {"HSE06": -762, "DD-r²SCAN": -779, "r²SCAN": -773}}, "meV_per_%_of_strain_under_uniaxial_stress": {"[1 0 0], [1 1 0]": {"HSE06": -404, "DD-r²SCAN": -417, "r²SCAN": -414}, "[0 1 0]": {"HSE06": -95, "DD-r²SCAN": -98, "r²SCAN": -98}}}}, {"charge": 1, "net_spin_μB": 1, "structure_in_HSE06": {"point_group_within_0.04_Å": "m", "in_words": "One C has 1 C at 1.43 Å and 3 Si at 1.83 to 1.86 Å, and lies 0.61 Å from a site of C, which in the perfect crystal has 4 neighbours at a mean 1.88 Å. One C lies between the sites, with 2 C at 1.32 to 1.43 Å and 1 Si at 1.81 Å. One C lies between the sites, with 2 C at 1.32 to 1.38 Å and 1 Si at 1.77 Å. The host's other largest moves are Si by 0.72 Å, C by 0.39 Å and Si by 0.38 Å. The largest moments, in μB, are 0.17 on C and 0.12 on C.", "nearest_atoms_Å": ["C 0.56 0.33 -1.00", "C -0.87 -0.50 0.71", "C 0.31 0.18 0.29", "C 1.52 0.88 -1.83", "Si -0.97 -0.56 -1.14", "Si 1.51 0.87 1.45", "Si -0.46 -2.13 1.44", "Si -2.07 0.67 1.44"]}, "Bader_charges_and_volumes_in_HSE06": "C -1.97 e and 12.2 Å³; C -0.70 e and 8.9 Å³; C -0.82 e and 9.1 Å³", "elastic_dipole_eV": {"HSE06": [49.6, 29.4, 9.0, -0.9, -1.5, 17.5], "DD-r²SCAN": [50.8, 29.8, 8.7, -0.9, -1.6, 18.2], "r²SCAN": [50.0, 29.4, 8.6, -0.9, -1.5, 17.9]}, "relaxation_volume_Å3": {"HSE06": 20.1, "DD-r²SCAN": 20.2, "r²SCAN": 20.6}, "relaxation_volume_with_the_Fermi_level_at_the_conduction_band_Å3": {"HSE06": 20.5, "DD-r²SCAN": 20.7, "r²SCAN": 21.0}, "slopes_of_the_formation_energy": {"meV_per_%_of_biaxial_strain": {"(0 0 1)": {"HSE06": -771, "DD-r²SCAN": -791, "r²SCAN": -779}}, "meV_per_%_of_strain_under_uniaxial_stress": {"[1 0 0], [1 1 0]": {"HSE06": -427, "DD-r²SCAN": -441, "r²SCAN": -436}, "[0 1 0]": {"HSE06": -61, "DD-r²SCAN": -63, "r²SCAN": -64}}}}, {"charge": 0, "net_spin_μB": 0, "structure_in_HSE06": {"point_group_within_0.1_Å": "m", "in_words": "One C lies between the sites, with 2 C at 1.35 to 1.42 Å and 1 Si at 1.72 Å. One Si has 4 C at 1.72 to 1.86 Å, and lies 0.71 Å from a site of Si, which in the perfect crystal has 4 neighbours at a mean 1.89 Å. One C has 1 C at 1.44 Å and 3 Si at 1.81 to 1.86 Å, and lies 0.62 Å from a site of C, which in the perfect crystal has 4 neighbours at a mean 1.88 Å. In all, the count of empty sites is 0, and that of guests and atoms off their own sites 4. The host's other largest moves are Si by 0.39 Å and C by 0.39 Å.", "nearest_atoms_Å": ["C 0.76 0.44 -0.69", "Si -0.71 -0.41 -0.91", "C -0.63 -0.36 0.95", "C 0.59 0.34 0.64", "C 1.76 1.02 -1.51", "Si 1.76 1.02 1.75", "C -0.24 -2.04 -1.55", "C -1.89 0.81 -1.55", "Si -0.23 -1.97 1.70", "Si -1.82 0.79 1.70"]}, "Bader_charges_and_volumes_in_HSE06": "C -0.90 e and 9.3 Å³; Si +2.91 e and 3.8 Å³; C -2.09 e and 12.4 Å³", "elastic_dipole_eV": {"HSE06": [52.1, 28.7, 12.8, 0.8, 1.4, 20.3], "DD-r²SCAN": [53.5, 29.3, 12.5, 0.8, 1.3, 21.0], "r²SCAN": [52.3, 28.6, 12.3, 0.8, 1.3, 20.6]}, "relaxation_volume_Å3": {"HSE06": 21.4, "DD-r²SCAN": 21.6, "r²SCAN": 21.9}, "slopes_of_the_formation_energy": {"meV_per_%_of_biaxial_strain": {"(0 0 1)": {"HSE06": -783, "DD-r²SCAN": -805, "r²SCAN": -787}}, "meV_per_%_of_strain_under_uniaxial_stress": {"[1 0 0], [1 1 0]": {"HSE06": -451, "DD-r²SCAN": -466, "r²SCAN": -457}, "[0 1 0]": {"HSE06": -27, "DD-r²SCAN": -30, "r²SCAN": -30}}}}], "levels": [{"transition": "(+2/+1)", "notes": ["In r²SCAN it lies outside the gap."], "above_the_valence_band_eV": {"HSE06": 0.29, "DD-r²SCAN": 0.4, "r²SCAN": 0.0}, "growth_of_its_distance_from_the_valence_band_meV_per_GPa": {"HSE06": 5, "DD-r²SCAN": 6, "r²SCAN": 5}, "growth_of_its_distance_from_the_conduction_band_meV_per_GPa": {"HSE06": -3, "DD-r²SCAN": -3, "r²SCAN": -3}}, {"transition": "(+1/0)", "above_the_valence_band_eV": {"HSE06": 0.7, "DD-r²SCAN": 0.88, "r²SCAN": 0.46}, "growth_of_its_distance_from_the_valence_band_meV_per_GPa": {"HSE06": 8, "DD-r²SCAN": 8, "r²SCAN": 8}, "growth_of_its_distance_from_the_conduction_band_meV_per_GPa": {"HSE06": -6, "DD-r²SCAN": -5, "r²SCAN": -5}}], "agreement_of_the_methods": "Each of the defect's volumes and slopes has 3 methods. Of the 17 that aren't close to zero, they agree on every sign, and their range is a median 3% of the largest size. They agree on the order of the charges' volumes.", "series_in_HSE06": {"hydrostatic_pressure": {"volume_change_%": [-1.5, 0.0, 1.5], "pressure_GPa": [3.6, 0.0, -3.38], "band_gap_eV": [3.154, 3.146, 3.137], "charge_+2": {"change_in_formation_energy_meV": [426, 0, -412], "the_same_at_the_conduction_band_meV": [442, 0, -430], "mean_distance_from_C_to_its_1_nearest_C_Å": [1.396, 1.4, 1.403], "mean_distance_from_C_to_its_2_nearest_C_Å": [1.322, 1.324, 1.327]}, "charge_+1": {"change_in_formation_energy_meV": [445, 0, -431], "the_same_at_the_conduction_band_meV": [453, 0, -440], "mean_distance_from_C_to_its_1_nearest_C_Å": [1.423, 1.427, 1.432], "mean_distance_from_C_to_its_2_nearest_C_Å": [1.359, 1.363, 1.365]}, "charge_0": {"change_in_formation_energy_meV": [474, 0, -460], "mean_distance_from_C_to_its_2_nearest_C_Å": [1.382, 1.385, 1.388], "mean_distance_from_C_to_its_1_nearest_C_Å": [1.437, 1.442, 1.446]}, "(+2/+1)_above_the_valence_band_eV": [0.309, 0.29, 0.271], "(+1/0)_above_the_valence_band_eV": [0.725, 0.696, 0.667]}, "biaxial_strain_on_(0 0 1)": {"strain_%": [-2.0, -1.0, 0.0, 1.0, 2.0], "stress_GPa": [-13.71, -6.58, 0.0, 6.06, 11.62], "volume_change_per_unit_strain": 1.8, "band_gap_eV": [2.986, 3.073, 3.146, 3.145, 3.042], "rise_of_the_valence_top_beyond_its_mean_slope_meV": [14, 3, 0, 62, 158], "charge_+2": {"change_in_formation_energy_meV": [1582, 777, 0, -631, -1176], "the_same_at_the_conduction_band_meV": [1262, 632, 0, -633, -1384], "mean_distance_from_C_to_its_1_nearest_C_Å": [1.391, 1.395, 1.4, 1.404, 1.407], "mean_distance_from_C_to_its_2_nearest_C_Å": [1.317, 1.321, 1.324, 1.328, 1.332]}, "charge_+1": {"change_in_formation_energy_meV": [1597, 786, 0, -699, -1342], "the_same_at_the_conduction_band_meV": [1437, 713, 0, -700, -1446], "mean_distance_from_C_to_its_1_nearest_C_Å": [1.417, 1.422, 1.427, 1.433, 1.437], "mean_distance_from_C_to_its_2_nearest_C_Å": [1.355, 1.359, 1.363, 1.366, 1.37]}, "charge_0": {"change_in_formation_energy_meV": [1609, 794, 0, -771, -1518], "mean_distance_from_C_to_its_2_nearest_C_Å": [1.379, 1.382, 1.385, 1.388, 1.39], "mean_distance_from_C_to_its_1_nearest_C_Å": [1.426, 1.434, 1.442, 1.449, 1.456]}, "(+2/+1)_above_the_valence_band_eV": [0.305, 0.298, 0.29, 0.221, 0.125], "(+1/0)_above_the_valence_band_eV": [0.707, 0.704, 0.696, 0.624, 0.519]}, "uniaxial_stress_along_[1 0 0]_unless_another_is_named": {"strain_%": [-1.0, 0.0, 1.0], "stress_GPa": [-5.12, 0.0, 4.87], "volume_change_per_unit_strain": 0.71, "band_gap_eV": [3.04, 3.146, 3.068], "rise_of_the_valence_top_beyond_its_mean_slope_meV": [55, 0, 50], "charge_+2": {"direction": ["[0 1 0]", null, "[1 0 0]"], "change_in_formation_energy_meV": [203, 0, -306], "the_same_at_the_conduction_band_meV": [-8, 0, -462], "mean_distance_from_C_to_its_1_nearest_C_Å": [1.398, 1.4, 1.401], "mean_distance_from_C_to_its_2_nearest_C_Å": [1.324, 1.324, 1.326]}, "charge_+1": {"direction": ["[0 1 0]", null, "[1 0 0]"], "change_in_formation_energy_meV": [113, 0, -377], "the_same_at_the_conduction_band_meV": [7, 0, -455], "mean_distance_from_C_to_its_1_nearest_C_Å": [1.426, 1.427, 1.43], "mean_distance_from_C_to_its_2_nearest_C_Å": [1.362, 1.363, 1.365]}, "charge_0": {"direction": ["[0 1 0]", null, "[1 0 0]"], "change_in_formation_energy_meV": [24, 0, -450], "mean_distance_from_C_to_its_2_nearest_C_Å": [1.384, 1.385, 1.386], "mean_distance_from_C_to_its_1_nearest_C_Å": [1.44, 1.442, 1.445]}, "(+2/+1)_above_the_valence_band_eV": [0.2, 0.29, 0.219], "(+1/0)_above_the_valence_band_eV": [0.607, 0.696, 0.623]}}, "run_times": ["HSE06 relaxation and search for lower states of the perfect supercell, in the DFT code (400 atoms): 36 s on one H200.", "HSE06 relaxation and search for lower states, in the DFT code, 3 runs (402 atoms): 35 to 40 s each on one H100.", "HSE06 relaxations and searches for lower states under strain of the perfect supercell, in the DFT code, 4 runs (400 atoms): 63 to 113 s each on one H200.", "HSE06 relaxations and searches for lower states under strain, in the DFT code, 3 runs (402 atoms): 202 to 218 s each on one H100.", "DD-r²SCAN relaxation and search for lower states of the perfect supercell, in the DFT code (400 atoms): 45 s on one H100.", "DD-r²SCAN relaxation and search for lower states, in the DFT code, 3 runs (402 atoms): 47 to 58 s each on one H100.", "r²SCAN relaxation and search for lower states of the perfect supercell, in the DFT code (400 atoms): 122 s on 16 vCPUs (AMD EPYC).", "r²SCAN relaxation and search for lower states, in the DFT code, 3 runs (402 atoms): 182 to 678 s each on 16 vCPUs (Intel Xeon 6975P-C)."]}